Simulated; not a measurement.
{"formula": "Zr3BTe", "space_group": "Cmcm", "property": "Bader charges", "method": {"name": "r²SCAN, with Bader's analysis of the density", "program": "our DFT code", "known_error": "In our tests on over 100 crystals, our DFT code's and VASP's mean charges of an element differed by 0.01 e in the median, and by about 0.3 e at most, in perchlorates, where our DFT code's match a calculation with all the electrons."}, "notes": ["Sites are numbered by element in the order of the structure's list, and are given only where an element's atoms differ by 0.05 e or more.", "A Bader charge is not an oxidation state: in a salt it's usually smaller, and in an alloy it also counts how the atoms share the space.", "Our own script averages the atoms' charges, and gives any maximum of the density on a bond between two like atoms of a non-metal or metalloid to those atoms.", "Electrons between the atoms, as in an electride, count as an atom's unless the density has a maximum there.", "The values leave out spin–orbit coupling."], "values": {"mean_charges_e": {"Zr": 1.24, "B": -2.17, "Te": -1.55}, "charges_of_unlike_sites_e": {"Zr1": 1.3, "Zr2": 1.21}, "mean_basin_volumes_Å3": {"Zr": 16.6, "B": 17.6, "Te": 30.3}}, "structure": {"cell": {"a": 3.657, "b": 11.504, "c": 9.288}, "sites": [["Zr", "4c", 0, 0.0469, 0.25], ["Zr", "8f", 0, 0.3698, 0.051], ["B", "4a", 0, 0, 0], ["Te", "4c", 0, 0.7477, 0.25]], "relaxed_in": "r²SCAN", "starting_structure": "a guess, made by putting other elements into another crystal's structure, and relaxing or resizing it with learned potentials"}, "ground_state": {"method": "r²SCAN", "program": "our DFT code", "energy_above_hull_meV_per_atom": 0, "magnetic_order": "none"}, "run_times": {"this_property": ["Our DFT code, r²SCAN single point with Bader charges (10 atoms, 450 k-points): 30 s on 4 vCPUs (AMD EPYC)."]}}